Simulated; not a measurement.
{"formula": "SrPd2SnSi", "space_group": "P4/nmm", "property": "plasma frequency and Fermi velocity", "method": {"name": "r²SCAN", "program": "The DFT code and BoltzTraP2 26.3.1", "known_error": "In our tests on 28 metals, its plasma frequencies missed the measured ones by 13% in the median and were mostly too high, most of all in the magnets Fe and FeSn, at 1.7 and 2.6 times the measured."}, "notes": ["BoltzTraP2 interpolated the bands from 654 irreducible k-points. The sums over the Fermi surface are at 300 K, without spin–orbit coupling. The plasma frequency is Drude's, unscreened. All electrons are taken to have one mean free path λ, which isn't calculated. Correlations that make electrons heavier are left out."], "values": {"plasma_frequency_eV": 4.75, "rms_fermi_velocity_1e5_m_per_s": 6.27, "resistivity_times_mean_free_path_1e-16_ohm_m2": 14.5, "lowest_plasma_frequency_eV": 2.7, "highest_plasma_frequency_eV": 5.5, "resistivity_times_mean_free_path_along_best_axis_1e-16_ohm_m2": 10.9, "resistivity_times_mean_free_path_along_worst_axis_1e-16_ohm_m2": 43.3}, "structure": {"origin_choice": 2, "cell": {"a": 4.439, "c": 10.477}, "sites": [["Sr", "2c", 0.25, 0.25, 0.2358], ["Pd", "2a", 0.75, 0.25, 0], ["Pd", "2c", 0.25, 0.25, 0.6624], ["Sn", "2b", 0.75, 0.25, 0.5], ["Si", "2c", 0.25, 0.25, 0.893]], "relaxed_in": "r²SCAN", "starting_structure": "a guess, made by putting other elements into another crystal's structure, and relaxing or resizing it with learned potentials"}, "ground_state": {"method": "r²SCAN", "program": "dft", "energy_above_hull_meV_per_atom": 0, "magnetic_order": "none"}, "notes_on_the_results": {"notes": ["The plasma frequency is 5.50 eV in the ab plane and 2.70 along c, with a root mean square of 4.75. On their own k-mesh, these sums have 0.45 states per eV and atom at the Fermi level.", "The resistivity times λ is 10.9 × 10⁻¹⁶ Ω m² in the ab plane and 43.3 along c, with a harmonic mean of 14.5."]}, "run_times": {"this_property": ["r²SCAN single point with band energies (10 atoms, 256 k-points, bands at 50 k-points): 22 s on 4 vCPUs (AMD EPYC).", "r²SCAN single point with band energies, 6 runs (10 atoms, 256 k-points): from 10 s (bands at 105 k-points) to 18 s (bands at 320 k-points) on 16 vCPUs (AMD EPYC), summing to 88 s.", "BoltzTraP2, band interpolation and Boltzmann transport, 4 runs (10 atoms, 8 bands): from 5 s (252 irreducible k-points) to 10 s (654 irreducible k-points) on 4 vCPUs (AMD EPYC), summing to 29 s.", "Together these used 27 vCPU-minutes."]}}